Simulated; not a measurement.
{"series": "Adsorption of the hydrides of Si, P, S and Cl on bare CoSi₂(111), ending in a Si–Co–Si trilayer", "what_changes": "the element", "about": "These values are gathered from the members' own records, and the series may have further members that aren't given here. A pair of members is compared in the methods that have both. The methods disagree on it if two put it in opposite orders, each by more than any stated margin, and it's otherwise too close to tell if one is within that margin. Signs are counted likewise. A percentage is null where the mean size is within the margin. Agreement between methods doesn't show that they're right.", "quantities": [{"quantity": "adsorption energy, in eV", "methods_and_checks": ["Plane-wave PAW DFT, with one adsorbate in a periodic slab's cell. A learned potential proposed the poses, r²SCAN+rVV10 relaxed the best, and the other functionals took its lowest structure, which they relaxed again on metals and left as it was elsewhere, so another form may be lower in them. Each value is for the lowest structure found in which the adsorbate stays whole, counted from the clean slab and the free adsorbate, and is negative for binding. A member that reacted in every start, or in effect in its lowest structure, is missing. Reactions weren't searched for and no barrier was calculated, so a member with no remark on a lower product may be only metastable too. Members can also differ in their cell, as each one's coverage shows, and unlike surfaces in their slab's thickness and in how fully they're ended."], "members": [{"member": "SiH4", "note": "0.9 per nm²; no bond to the surface; the search also met a lower product of a reaction, at -1.72 eV in r²SCAN+rVV10; its class is unchecked against measurements", "r²SCAN+rVV10": -0.2, "rev-vdW-DF2": -0.2, "vdW-DF2": -0.19}, {"member": "PH3", "note": "0.9 per nm²; P bonded to the surface's Co at 2.15 Å; its class is unchecked against measurements", "r²SCAN+rVV10": -1.75, "rev-vdW-DF2": -1.46, "vdW-DF2": -0.73, "RPBE": -0.96}, {"member": "H2S", "note": "0.9 per nm²; S bonded to the surface's Co at 2.24 Å; the search also met a lower product of a reaction, at -2.07 eV in r²SCAN+rVV10; its class is unchecked against measurements", "r²SCAN+rVV10": -0.83, "rev-vdW-DF2": -0.67, "vdW-DF2": -0.13, "RPBE": -0.19}, {"member": "HCl", "note": "0.9 per nm²; no bond to the surface; its class is unchecked against measurements", "r²SCAN+rVV10": -0.21, "rev-vdW-DF2": -0.21, "vdW-DF2": -0.18}], "agreement": {"margin": 0.05, "all methods": {"on_each_member's_sign": {"agree": 4, "disagree": 0}, "on_each_pair's_order": {"agree": 3, "disagree": 1, "too_close_to_tell": 2}}, "rev-vdW-DF2 against r²SCAN+rVV10": {"on_each_member's_sign": {"agree": 4, "disagree": 0}, "on_each_pair's_order": {"agree": 5, "disagree": 0, "too_close_to_tell": 1}, "mean_difference": 0.112, "mean_absolute_difference_as_percent_of_the_mean_size": 15.1, "mean_absolute_difference_in_changes_between_members_as_percent_of_their_mean_size": 19.5}, "vdW-DF2 against r²SCAN+rVV10": {"on_each_member's_sign": {"agree": 4, "disagree": 0}, "on_each_pair's_order": {"agree": 3, "disagree": 1, "too_close_to_tell": 2}, "mean_difference": 0.44, "mean_absolute_difference_as_percent_of_the_mean_size": 58.9, "mean_absolute_difference_in_changes_between_members_as_percent_of_their_mean_size": 70.2}, "RPBE against r²SCAN+rVV10": {"on_each_member's_sign": {"agree": 2, "disagree": 0}, "on_each_pair's_order": {"agree": 1, "disagree": 0}, "mean_difference": 0.715, "mean_absolute_difference_as_percent_of_the_mean_size": 55.4, "mean_absolute_difference_in_changes_between_members_as_percent_of_their_mean_size": 16.3}}}]}